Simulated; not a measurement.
{"material": "P6₃/mmc BaAgSb(0001) on P6₃/mmc InSe(0001)", "family": "junctions of semiconductors and insulators", "design": {"substrate": "InSe", "film": "BaAgSb", "fit": 1}, "method": "One abrupt interface between two stoichiometric slabs in vacuum, at 0 K, with the film strained to the substrate. Indices are on the axes of each space group's standard setting. Each crystal was relaxed beforehand in r²SCAN+rVV10 in VASP. The learned potential PET-MAD ranked its faces and endings, and with D3 chose the arrangement, and but for magnetic metals and some other magnets set the film's thinning and inner displacements and each slab's far face, which DFT holds as they are. r²SCAN+rVV10 in our DFT code (PAW, 480 eV, dipole correction) relaxed up to 6 Å on each side of the interface, and the same atoms of each slab alone, for up to three pairs of endings. The values are those of the pair with the highest work of separation less the cost of its two cuts, which is the potential's less what the bare slabs gain in DFT. Band edges are those of the unstrained bulk crystals in HSE06, plus any spin–orbit shift from r²SCAN in VASP, lined up by the atoms' potentials in each slab's middle, and followed to the interface along any field there.", "check_against_measurements": {"summary": "The valence offsets were compared with published measurements on 103 pairs, whatever face was measured, and the conduction offsets on 40, many of them derived from measured gaps. They were 0.91 and 0.93 eV off (root mean square). Half of the valence offsets were within 0.38 eV, but 19 missed by over 1 eV, and the worst by 3.9 eV. Sorted afterwards, those with a face that is said to be made neutral by a partly filled plane, or with a warning of a field, did no better than predicting no change, and those with a gap of over 6 eV were about 1.2 eV off. The work and the dipole are unchecked. About a fifth of the library was added after this comparison: most of its magnets, ordered alloys and semimetals, every crystal of over 24 atoms, and those with Pr, Nd or a noble gas.", "properties": {"valence offset": {"bar": "missed, with a mean error in a change of 0.92 eV, against a bar of 0.35 and 1.76 for predicting no change", "least_change_taken_as_resolved": "0.95 eV"}, "conduction offset": {"bar": "missed, with a mean error in a change of 0.70 eV, against a bar of 0.35 and 1.42 for predicting no change", "least_change_taken_as_resolved": "0.95 eV"}}}, "warnings": ["Nothing tests how far the two crystals would react in time, or whether this interface could be grown. Other faces, endings or oxygen contents can give very different values."], "caution": "Some of these results are doubtful; see the notes after them.", "substrate": {"formula": "InSe", "space_group": "P6_3/mmc", "lattice_lengths_A": [4.026, 4.026, 16.911], "face": "(0001)", "cells_in_the_ending": 1, "outer_planes_before_relaxing": "Se, In at 1.3 Å", "on_the_relaxed_bare_face": "each element's outermost atom lies at a depth of 0.0 Å for Se and 1.3 Å for In", "hse06_gap_eV": 1.12, "r2scan_rvv10_gap_without_spin_orbit_coupling_eV": 0.81, "spin_orbit_coupling_included": true, "bare_ionisation_energy_eV": 5.69, "bare_electron_affinity_eV": 4.57}, "film": {"formula": "BaAgSb", "space_group": "P6_3/mmc", "lattice_lengths_A": [4.844, 4.844, 9.208], "face": "(0001)", "cells_in_the_ending": 2, "outer_planes_before_relaxing": "Ba, Ag₂Sb₂ at 2.3 Å", "on_the_relaxed_bare_face": "each element's outermost atom lies at a depth of 0.0 Å for Ba, 1.8 Å for Sb and 1.8 Å for Ag", "note": "The lattice lengths are the unstrained crystal's, and the bare levels the strained film's.", "hse06_gap_eV": 0.35, "r2scan_rvv10_gap_without_spin_orbit_coupling_eV": 0.26, "spin_orbit_coupling_included": true, "bare_ionisation_energy_eV": 1.56, "bare_electron_affinity_eV": 1.21}, "fit": "6 cells of BaAgSb(0001) on 8 of InSe(0001), with [01-10] along [11-20], in 112.3 Å² and 186 atoms; the film is strained by −4.0% and −4.0% in the plane and +3.9% along its normal", "values": {"valence_offset_eV": 1.17, "conduction_offset_eV": 0.41, "work_of_separation_J_per_m2": 0.57, "shortest_distance_across_A": 3.17, "interface_dipole_eV": -2.96, "alignment": "a broken gap (type III), with the lower conduction edge in InSe and the higher valence edge in BaAgSb"}, "standard_errors": {"valence_offset_eV": 0.2, "conduction_offset_eV": 0.2, "interface_dipole_eV": 0.2}, "definitions": {"valence_offset_eV": "The film's valence edge less the substrate's.", "conduction_offset_eV": "The film's conduction edge less the substrate's.", "work_of_separation_J_per_m2": "The energy to part the interface into two relaxed slabs, with the film still strained.", "shortest_distance_across_A": "The shortest distance between an atom of the substrate and one of the film.", "interface_dipole_eV": "How far joining raises the film's levels against the substrate's, from where a common vacuum level puts them.", "standard_errors": "Rough allowances for tied endings, a field in a slab, charge in r²SCAN's bands or a semimetal's gap on the k-mesh. They aren't statistical, and leave out the method's own error."}, "search": ["the learned potential PET-MAD, with D3's dispersion, relaxed 32 placings, and has a work of separation of 0.70 J/m² for this one", "InSe ends, before relaxing and in one cell of its face, in Se, In at 1.3 Å", "BaAgSb(0001) is made neutral by a partly filled outer plane, and ends, before relaxing and in 2 cells of its face, in Ba, Ag₂Sb₂ at 2.3 Å"], "other_endings": [], "bonding": "shortest distance across 3.17 Å (Ba–Se, the film's atom first); contacts within 1.17 times their covalent radii and 0.7 Å of both atoms' shortest: Ba–Se 7.1 per nm² at 3.17–3.62 Å, Ba–In 0.9 per nm² at 3.92 Å", "structure": {"cell_A": [[8.051, 0.0, 0.0], [0.0, 13.945, 0.0], [0.0, 0.0, 61.44]], "symbols": "Se In In Se Se In In Se Se In In Se Se In In Se Se In In Se Se In In Se Se In In Se Se In In Se Se In In Se Se In In Se Se In In Se Se In In Se Se In In Se Se In In Se Se In In Se Se In In Se Se In In Se Se In In Se Se In In Se Se In In Se Se In In Se Se In In Se Se In In Se Se In In Se Ba Ag Sb Ag Sb Ba Ba Ag Sb Ag Sb Ba Ba Ag Sb Ag Sb Ba Ba Ag Sb Ag Sb Ba Ba Ag Sb Ag Sb Ba Ba Ag Sb Ag Sb Ba Ba Ag Sb Ag Sb Ba Ba Ag Sb Ag Sb Ba Ba Ag Sb Ag Sb Ba Ba Ag Sb Ag Sb Ba Ba Ag Sb Ag Sb Ba Ba Ag Sb Ag Sb Ba Ba Ag Sb Ag Sb Ba Ba Ag Sb Ag Sb Ba Ba Ag Sb Ag Sb Ba", "substrate_atoms": 96, "positions_from_the_learned_potential_A": [[0.01, 2.33, 6.56], [2.02, 1.17, 7.83], [2.01, 1.16, 10.63], [0.0, 2.32, 11.9], [2.01, 1.16, 15.03], [0.0, 2.32, 16.29], [0.0, 2.32, 19.08], [2.01, 1.16, 20.35], [0.0, 2.32, 23.48], [2.01, 1.16, 24.69], [2.03, 1.19, 27.49], [0.06, 2.28, 28.94], [4.03, 2.33, 6.56], [6.04, 1.17, 7.83], [6.04, 1.16, 10.63], [4.03, 2.32, 11.9], [6.04, 1.16, 15.03], [4.03, 2.32, 16.29], [4.03, 2.32, 19.08], [6.04, 1.16, 20.35], [4.03, 2.32, 23.48], [6.04, 1.16, 24.76], [6.09, 1.1, 27.62], [4.03, 2.33, 28.88], [2.02, 5.82, 6.56], [4.03, 4.66, 7.83], [4.03, 4.65, 10.63], [2.01, 5.81, 11.9], [4.03, 4.65, 15.03], [2.01, 5.81, 16.29], [2.01, 5.81, 19.08], [4.03, 4.65, 20.35], [2.01, 5.81, 23.48], [4.04, 4.64, 24.7], [4.15, 4.62, 27.49], [1.99, 5.82, 28.53], [0.01, 9.3, 6.56], [2.02, 8.14, 7.83], [2.01, 8.13, 10.63], [0.0, 9.3, 11.9], [2.01, 8.13, 15.03], [0.0, 9.3, 16.29], [0.0, 9.3, 19.08], [2.01, 8.13, 20.35], [0.0, 9.3, 23.48], [2.01, 8.14, 24.68], [2.02, 8.26, 27.45], [0.05, 9.3, 28.93], [6.04, 5.82, 6.56], [0.01, 4.66, 7.83], [8.05, 4.65, 10.63], [6.04, 5.81, 11.9], [8.05, 4.65, 15.03], [6.04, 5.81, 16.29], [6.04, 5.81, 19.08], [8.05, 4.65, 20.35], [6.04, 5.81, 23.48], [8.04, 4.64, 24.72], [7.92, 4.56, 27.53], [6.03, 5.77, 29.01], [4.03, 9.3, 6.56], [6.04, 8.14, 7.83], [6.04, 8.13, 10.63], [4.03, 9.3, 11.9], [6.04, 8.13, 15.03], [4.03, 9.3, 16.29], [4.03, 9.3, 19.08], [6.04, 8.13, 20.35], [4.03, 9.3, 23.48], [6.04, 8.14, 24.75], [6.11, 8.03, 27.6], [4.06, 9.26, 28.85], [2.02, 12.79, 6.56], [4.03, 11.63, 7.83], [4.03, 11.62, 10.63], [2.01, 12.78, 11.9], [4.03, 11.62, 15.03], [2.01, 12.78, 16.29], [2.01, 12.78, 19.08], [4.03, 11.62, 20.35], [2.01, 12.78, 23.48], [4.03, 11.62, 24.73], [4.13, 11.63, 27.54], [2.05, 12.76, 28.86], [6.04, 12.79, 6.56], [0.01, 11.63, 7.83], [0.0, 11.62, 10.63], [6.04, 12.78, 11.9], [0.0, 11.62, 15.03], [6.04, 12.78, 16.29], [6.04, 12.78, 19.08], [0.0, 11.62, 20.35], [6.04, 12.78, 23.48], [8.05, 11.62, 24.74], [8.0, 11.62, 27.57], [6.05, 12.76, 28.99], [6.45, 3.35, 54.88], [7.6, 5.68, 52.68], [0.87, 8.0, 52.62], [3.5, 3.34, 53.0], [4.88, 5.67, 53.05], [6.18, 3.35, 50.44], [2.26, 5.68, 50.45], [0.86, 8.0, 48.06], [7.57, 5.68, 48.06], [4.89, 5.68, 48.06], [3.55, 3.35, 48.06], [6.23, 3.35, 45.67], [2.2, 5.68, 45.67], [7.57, 5.68, 43.28], [0.86, 8.0, 43.28], [3.55, 3.35, 43.28], [4.89, 5.68, 43.28], [6.23, 3.35, 40.89], [2.2, 5.68, 40.89], [0.86, 8.0, 38.49], [7.57, 5.68, 38.49], [4.89, 5.68, 38.49], [3.55, 3.35, 38.49], [6.28, 3.33, 36.06], [2.16, 5.68, 36.09], [7.54, 5.67, 33.6], [0.86, 8.0, 33.63], [3.59, 3.35, 33.82], [4.91, 5.68, 33.96], [2.4, 5.64, 31.64], [6.45, 8.0, 54.88], [7.6, 10.33, 52.68], [0.87, 12.65, 52.62], [3.5, 7.99, 53.0], [4.88, 10.32, 53.05], [6.18, 8.0, 50.44], [2.26, 10.32, 50.45], [0.86, 12.65, 48.06], [7.57, 10.33, 48.06], [4.89, 10.33, 48.06], [3.55, 8.0, 48.06], [6.23, 8.0, 45.67], [2.2, 10.33, 45.67], [7.57, 10.33, 43.28], [0.86, 12.65, 43.28], [3.55, 8.0, 43.28], [4.89, 10.33, 43.28], [6.23, 8.0, 40.89], [2.2, 10.33, 40.89], [0.86, 12.65, 38.49], [7.57, 10.33, 38.49], [4.89, 10.33, 38.49], [3.55, 8.0, 38.49], [6.28, 8.03, 36.06], [2.17, 10.33, 36.05], [7.52, 10.32, 33.56], [0.85, 12.65, 33.66], [3.58, 8.01, 33.78], [4.88, 10.34, 33.83], [2.24, 10.35, 31.43], [6.45, 12.65, 54.88], [7.6, 1.03, 52.68], [0.87, 3.36, 52.62], [3.5, 12.64, 53.0], [4.88, 1.02, 53.05], [6.18, 12.65, 50.44], [2.26, 1.03, 50.45], [0.86, 3.35, 48.06], [7.57, 1.03, 48.06], [4.89, 1.03, 48.06], [3.55, 12.65, 48.06], [6.23, 12.65, 45.67], [2.2, 1.03, 45.67], [7.57, 1.03, 43.28], [0.86, 3.35, 43.28], [3.55, 12.65, 43.28], [4.89, 1.03, 43.28], [6.23, 12.65, 40.89], [2.2, 1.03, 40.89], [0.86, 3.35, 38.49], [7.57, 1.03, 38.49], [4.89, 1.03, 38.49], [3.55, 12.65, 38.49], [6.25, 12.65, 36.05], [2.17, 1.01, 36.07], [7.52, 1.02, 33.57], [0.87, 3.34, 33.68], [3.56, 12.66, 33.73], [4.88, 1.02, 33.84], [2.25, 1.03, 31.45]], "relaxed_positions_A": [[0.01, 2.33, 6.56], [2.02, 1.17, 7.83], [2.01, 1.16, 10.63], [0.0, 2.32, 11.9], [2.01, 1.16, 15.03], [0.0, 2.32, 16.29], [0.0, 2.32, 19.08], [2.01, 1.16, 20.35], [0.0, 2.32, 23.48], [1.99, 1.19, 24.7], [1.81, 1.23, 27.49], [-0.01, 2.01, 29.18], [4.03, 2.33, 6.56], [6.04, 1.17, 7.83], [6.04, 1.16, 10.63], [4.03, 2.32, 11.9], [6.04, 1.16, 15.03], [4.03, 2.32, 16.29], [4.03, 2.32, 19.08], [6.04, 1.16, 20.35], [4.03, 2.32, 23.48], [6.06, 1.18, 24.78], [5.99, 1.26, 27.6], [3.84, 2.37, 28.8], [2.02, 5.82, 6.56], [4.03, 4.66, 7.83], [4.03, 4.65, 10.63], [2.01, 5.81, 11.9], [4.03, 4.65, 15.03], [2.01, 5.81, 16.29], [2.01, 5.81, 19.08], [4.03, 4.65, 20.35], [2.01, 5.81, 23.48], [4.04, 4.67, 24.72], [3.67, 4.73, 27.49], [1.37, 5.68, 28.49], [0.01, 9.3, 6.56], [2.02, 8.14, 7.83], [2.01, 8.13, 10.63], [0.0, 9.3, 11.9], [2.01, 8.13, 15.03], [0.0, 9.3, 16.29], [0.0, 9.3, 19.08], [2.01, 8.13, 20.35], [0.0, 9.3, 23.48], [2.01, 8.11, 24.69], [1.75, 8.06, 27.44], [-0.15, 9.3, 28.84], [6.04, 5.82, 6.56], [0.01, 4.66, 7.83], [8.05, 4.65, 10.63], [6.04, 5.81, 11.9], [8.05, 4.65, 15.03], [6.04, 5.81, 16.29], [6.04, 5.81, 19.08], [8.05, 4.65, 20.35], [6.04, 5.81, 23.48], [8.13, 4.68, 24.93], [6.98, 4.14, 27.5], [5.46, 5.92, 29.11], [4.03, 9.3, 6.56], [6.04, 8.14, 7.83], [6.04, 8.13, 10.63], [4.03, 9.3, 11.9], [6.04, 8.13, 15.03], [4.03, 9.3, 16.29], [4.03, 9.3, 19.08], [6.04, 8.13, 20.35], [4.03, 9.3, 23.48], [6.04, 8.09, 24.74], [5.92, 7.98, 27.57], [3.84, 9.23, 28.69], [2.02, 12.79, 6.56], [4.03, 11.63, 7.83], [4.03, 11.62, 10.63], [2.01, 12.78, 11.9], [4.03, 11.62, 15.03], [2.01, 12.78, 16.29], [2.01, 12.78, 19.08], [4.03, 11.62, 20.35], [2.01, 12.78, 23.48], [4.03, 11.62, 24.7], [3.98, 11.6, 27.47], [1.94, 12.72, 28.75], [6.04, 12.79, 6.56], [0.01, 11.63, 7.83], [0.0, 11.62, 10.63], [6.04, 12.78, 11.9], [0.0, 11.62, 15.03], [6.04, 12.78, 16.29], [6.04, 12.78, 19.08], [0.0, 11.62, 20.35], [6.04, 12.78, 23.48], [8.04, 11.62, 24.73], [7.85, 11.62, 27.54], [5.87, 12.77, 28.87], [6.51, 3.34, 54.82], [7.66, 5.67, 52.62], [0.93, 7.99, 52.56], [3.55, 3.33, 52.94], [4.93, 5.66, 53.0], [6.24, 3.34, 50.38], [2.32, 5.67, 50.39], [0.92, 7.99, 48.0], [7.63, 5.67, 48.0], [4.95, 5.67, 48.0], [3.6, 3.34, 48.0], [6.29, 3.34, 45.61], [2.26, 5.67, 45.61], [7.63, 5.67, 43.22], [0.92, 7.99, 43.22], [3.6, 3.34, 43.22], [4.95, 5.67, 43.22], [6.29, 3.34, 40.83], [2.26, 5.67, 40.83], [0.92, 7.99, 38.44], [7.63, 5.67, 38.44], [4.95, 5.67, 38.44], [3.6, 3.34, 38.44], [6.35, 3.32, 36.03], [2.23, 5.67, 36.04], [7.62, 5.66, 33.4], [0.94, 7.98, 33.51], [3.64, 3.34, 33.72], [5.01, 5.67, 33.9], [2.65, 5.66, 31.39], [6.51, 7.99, 54.82], [7.66, 10.32, 52.62], [0.93, 12.64, 52.56], [3.55, 7.98, 52.94], [4.93, 10.31, 53.0], [6.24, 7.99, 50.38], [2.32, 10.32, 50.39], [0.92, 12.64, 48.0], [7.63, 10.32, 48.0], [4.95, 10.32, 48.0], [3.6, 7.99, 48.0], [6.29, 7.99, 45.61], [2.26, 10.32, 45.61], [7.63, 10.32, 43.22], [0.92, 12.64, 43.22], [3.6, 7.99, 43.22], [4.95, 10.32, 43.22], [6.29, 7.99, 40.83], [2.26, 10.32, 40.83], [0.92, 12.64, 38.44], [7.63, 10.32, 38.44], [4.95, 10.32, 38.44], [3.6, 7.99, 38.44], [6.35, 8.02, 36.02], [2.24, 10.3, 36.03], [7.57, 10.29, 33.47], [0.88, 12.63, 33.61], [3.63, 7.99, 33.69], [4.94, 10.33, 33.68], [2.24, 10.37, 31.31], [6.51, 12.64, 54.82], [7.66, 1.02, 52.62], [0.93, 3.35, 52.56], [3.55, 12.63, 52.94], [4.93, 1.01, 53.0], [6.24, 12.64, 50.38], [2.32, 1.02, 50.39], [0.92, 3.34, 48.0], [7.63, 1.02, 48.0], [4.95, 1.02, 48.0], [3.6, 12.64, 48.0], [6.29, 12.64, 45.61], [2.26, 1.02, 45.61], [7.63, 1.02, 43.22], [0.92, 3.34, 43.22], [3.6, 12.64, 43.22], [4.95, 1.02, 43.22], [6.29, 12.64, 40.83], [2.26, 1.02, 40.83], [0.92, 3.34, 38.44], [7.63, 1.02, 38.44], [4.95, 1.02, 38.44], [3.6, 12.64, 38.44], [6.3, 12.63, 36.02], [2.24, 1.03, 36.04], [7.59, 1.04, 33.46], [0.95, 3.35, 33.54], [3.57, 12.64, 33.69], [4.96, 1.0, 33.74], [2.32, 0.96, 31.37]], "largest_force_eV_per_A": 0.075}, "notes_on_the_results": {"warnings": ["In the slab of BaAgSb, the elements' potentials have shifted from the bulk's by amounts that differ by 0.27 eV, and their mean places its edges.", "Alone, the slab of BaAgSb has states deep in its gap, as a face that isn't fully reconstructed does. Its bare levels, the dipole and the work may therefore be far from a real surface's, and so may the line-up where the crystals hardly bond.", "In r²SCAN's narrower gaps the two crystals' bands overlap, so charge that passes between them may make the offsets too small."]}, "run_times": ["structure search with the learned potential PET-MAD and D3 (186 atoms): 141 s on 16 vCPUs (AMD EPYC).", "r²SCAN+rVV10 potentials and edges of a bulk crystal in our DFT code, 2 runs (6 to 8 atoms): 6 to 8 s each on 16 vCPUs (AMD EPYC, Intel Xeon).", "HSE06 band edges of a bulk crystal in our DFT code, 2 runs (6 to 8 atoms): 11 to 14 s each on 16 vCPUs (AMD EPYC, Intel Xeon).", "r²SCAN+rVV10 relaxation of a slab in our DFT code, 3 runs (96 to 186 atoms): 88 to 3,903 s each on 16 vCPUs (AMD EPYC, Intel Xeon).", "r²SCAN+rVV10 single point of a slab in our DFT code (186 atoms): 1,311 s on 60 vCPUs (AMD EPYC).", "r²SCAN+rVV10 single point of a slab in our DFT code (96 atoms): 110 s on 16 vCPUs (AMD EPYC).", "r²SCAN+rVV10 relaxation of a slab in our DFT code (90 atoms): 799 s on 16 vCPUs (AMD EPYC).", "r²SCAN+rVV10 single point of a slab in our DFT code (90 atoms): 1,595 s on 16 vCPUs (Intel Xeon)."]}